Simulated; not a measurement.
{"formula": "EuAtBr", "space_group": "Pnma", "property": "magnetic ground state among collinear orders", "method": {"name": "r²SCAN+rVV10", "program": "dft", "known_error": "On compounds whose moments are Eu's in our tests, it told rightly whether a magnet has a net moment or is an antiferromagnet in 40 of 65, gave a net moment to 25 of the 51 antiferromagnets, and gave moments to all 6 that have no magnetic order."}, "notes": ["The moments are spins alone, and a site's is that within a sphere whose radius is about 0.4 of its atom's shortest bond.", "The values with spin–orbit coupling rest on a further run, with no atom moved and the spins started along c. All the others leave it out.", "Rough estimates, from structures that learned potentials relaxed, put some other structures of this formula higher, and DFT didn't calculate them.", "Nearly all the compounds of At from which the hull is built are copies of like elements' compounds, so a missing competing phase is likelier than usual.", "r²SCAN can make the volume of a compound of divalent Eu 5% too small. Spin–orbit coupling, left out unless a result names it, is strong in At. In our r²SCAN tests it raised four astatides' formation energies by 0.2 eV per At atom, lowered KAtF₄'s by as much, and narrowed the astatides' gaps by up to 0.9 eV.", "r²SCAN puts europium's filled 4f states too high, so the real gap may be much wider than r²SCAN's.", "The ground state's two gaps alone don't show whether spin–orbit coupling has inverted the bands.", "With spin–orbit coupling a gap in r²SCAN+rVV10 is usually too narrow, unless the bands are inverted, so it needn't be nearer the real one than the gap without."], "caution": "Some of these results are doubtful; see the notes after them.", "structure": {"cell": {"a": 8.484, "b": 4.818, "c": 9.801}, "sites": [["Eu", "4c", 0.22, 0.25, 0.1274], ["At", "4c", 0.4736, 0.25, 0.8331], ["Br", "4c", 0.3555, 0.25, 0.4357]], "relaxed_in": "r²SCAN+rVV10", "starting_structure": "a guess, made by putting other elements into another crystal's structure, with its cell estimated from like compounds, by learned potentials and a fit to DFT's volumes"}, "values": {"magnetic_order": "ferromagnetic", "kind_of_order_is_decided_in_this_method": true, "net_moment_μB_per_formula_unit": 7.0, "magnetisation_T": 0.81, "site_moments_μB": {"Eu": 6.93, "At": -0.04}, "with_spin_orbit": {"sizes_of_spin_moments_μB": {"Eu": 6.9}, "net_spin_moment_μB_per_formula_unit": 6.98}, "without_it_on_the_same_k_points": {"sizes_of_spin_moments_μB": {"Eu": 6.93}, "net_spin_moment_μB_per_formula_unit": 7.0}, "list_of_orders": [{"order": "parallel spins", "energy_meV_per_magnetic_atom": 0}, {"order": "spins opposed in none of the Eu–Eu pairs at 4.82 Å, 1/4 at 4.88 Å and 1/4 at 5.10 Å", "energy_meV_per_magnetic_atom": 1.2}, {"order": "spins opposed in none of the Eu–Eu pairs at 4.82 Å, half at 4.88 Å and none at 5.10 Å", "energy_meV_per_magnetic_atom": 1.5}, {"order": "spins opposed in none of the Eu–Eu pairs at 4.82 Å, half at 4.88 Å and half at 5.10 Å", "energy_meV_per_magnetic_atom": 1.5}, {"order": "spins opposed in all of the Eu–Eu pairs at 4.82 Å, none at 4.88 Å and half at 5.10 Å", "energy_meV_per_magnetic_atom": 1.8}]}, "ground_state": {"method": "r²SCAN+rVV10", "program": "dft", "energy_above_hull_meV_per_atom": 0}, "notes_on_the_results": {"notes": ["By their coarse meshes of k-points, the list's energies can be several meV off.", "This is the lowest state found from 16 collinear starts. The list's distances and energies, per Eu, are from rougher runs with fewer k-points, on the structure relaxed from parallel spins. An order that turns over less often, as with two layers up and two down, or unevenly, as with one spin in four, lies closer to parallel spins, at +1.2 meV per Eu with the full k-points, but isn't counted as the best other state. The list leaves out further states, from +1.6 up."]}}